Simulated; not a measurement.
{"material": "Cmcm YGe(010) on Pnnm In₄Se₃(010)", "family": "metals on semiconductors and insulators", "design": {"substrate": "In4Se3", "film": "YGe", "fit": 1}, "method": "One abrupt interface between two stoichiometric slabs in vacuum, at 0 K, with the film strained to the substrate. Indices are on the axes of each space group's standard setting. Each crystal was relaxed beforehand in r²SCAN+rVV10 in VASP. The learned potential PET-MAD ranked its faces and endings, and with D3 chose the arrangement, and but for magnetic metals and some other magnets set the film's thinning and inner displacements and each slab's far face, which DFT holds as they are. r²SCAN+rVV10 in our DFT code (PAW, 480 eV, dipole correction) relaxed up to 6 Å on each side of the interface, and the same atoms of each slab alone, for up to three pairs of endings. The values are those of the pair with the highest work of separation less the cost of its two cuts, which is the potential's less what the bare slabs gain in DFT. Band edges are those of the unstrained bulk crystals in HSE06, plus any spin–orbit shift from r²SCAN in VASP, lined up by the atoms' potentials in each slab's middle, and followed to the interface along any field there.", "check_against_measurements": {"summary": "The barriers were compared with published measurements on 249 pairs, whatever face was measured and with a pair's two barriers related by its measured gap, and were 0.45 eV off for electrons and 0.53 for holes (root mean square), with the largest misses on wide gaps. Their differences between two substrates under one metal beat predicting none, though for electrons only narrowly without the gaps of over 5 eV, but those between two metals on one substrate didn't: they were 0.44 eV off against 0.38, though 70% of those measured at 0.2 eV or more had the right sign. The works were compared with those of 62 pairs, mostly from liquid drops on ceramics or glass and then raised by 28% (the median by which the solid metals' calculated surface energies exceed their liquids' measured surface tensions), and were 0.76 J/m² too high on average, most of all on nitrides, SiC and diamond, and their differences were worse than predicting none (1.04 against 0.54 J/m²). The dipole is unchecked. Where two metals' barriers were calculated to differ by 0.65 eV or more, the measured difference was typically a third of that, so a ranking of metals is the calculation's, and may not hold in real contacts. The 25 electron barriers that were calculated at 0.6 eV or less, with 1.5 eV or more for holes, were 0.5 eV too low on average. About a fifth of the library was added after this comparison: most of its magnets, ordered alloys and semimetals, every crystal of over 24 atoms, and those with Pr, Nd or a noble gas. Eleven electron barriers with those metals, seven of them Cr's, were then 0.77 eV off, or 0.43 without Cr on BN, which was 2.2 eV too low. Three more were stopped unfinished.", "properties": {"electron barrier": {"bar": "missed, with an error in a change of substrate of 0.63 eV, against a bar of 0.40 and 1.31 for predicting no change", "least_change_taken_as_resolved": "0.65 eV"}, "hole barrier": {"bar": "missed, with an error in a change of substrate of 0.80 eV, against a bar of 0.40 and 1.71 for predicting no change", "least_change_taken_as_resolved": "0.8 eV"}}, "failed": {"a barrier's change between two metals on one substrate": "an error of 0.44 eV, against a bar of 0.40 and 0.38 for predicting no change", "work of separation": "an error in a change of 1.04 J/m², against a bar of 0.45 and 0.54 for predicting no change"}}, "known_limit": "Against measurements of liquid metals on crystals with a gap, this method's works of separation did worse than predicting no change. They are those of ideal, clean faces, and can be many times the measured ones, above all on diamond, SiC and nitrides.", "warnings": ["Only those faces of In₄Se₃ that have small cells were tried, so it may have one of lower energy.", "Nothing tests how far the two crystals would react in time, or whether this interface could be grown. Other faces, endings or oxygen contents can give very different values."], "caution": "Some of these results are doubtful; see the notes after them.", "substrate": {"formula": "In4Se3", "space_group": "Pnnm", "lattice_lengths_A": [12.372, 15.444, 4.085], "face": "(010)", "cells_in_the_ending": 1, "outer_planes_before_relaxing": "InSe, In at 1.7 Å, Se at 2.6 Å", "on_the_relaxed_bare_face": "each element's outermost atom lies at a depth of 0.0 Å for Se and 0.4 Å for In", "hse06_gap_eV": 0.62, "r2scan_rvv10_gap_without_spin_orbit_coupling_eV": 0.45, "spin_orbit_coupling_included": true, "bare_ionisation_energy_eV": 4.86, "bare_electron_affinity_eV": 4.23}, "film": {"formula": "YGe", "space_group": "Cmcm", "lattice_lengths_A": [4.276, 10.685, 3.942], "face": "(010)", "cells_in_the_ending": 1, "outer_planes_before_relaxing": "Y, Ge at 0.6 Å, Ge at 2.4 Å, Y at 3.0 Å", "on_the_relaxed_bare_face": "each element's outermost atom lies at a depth of 0.0 Å for Y and 0.4 Å for Ge", "note": "The lattice lengths are the unstrained crystal's, and the bare levels the strained film's.", "bare_work_function_eV": 2.61}, "fit": "3 cells of YGe(010) on 1 of In₄Se₃(010), with [001] along [001], in 50.5 Å² and 78 atoms; the film is strained by +3.6% and −3.6% in the plane and +0.4% along its normal", "values": {"electron_barrier_eV": -0.15, "hole_barrier_eV": 0.78, "work_of_separation_J_per_m2": 0.85, "shortest_distance_across_A": 2.92, "interface_dipole_eV": -1.47}, "standard_errors": {"electron_barrier_eV": 0.2, "hole_barrier_eV": 0.2, "interface_dipole_eV": 0.2}, "definitions": {"electron_barrier_eV": "The substrate's conduction edge less the Fermi level.", "hole_barrier_eV": "The Fermi level less the substrate's valence edge.", "work_of_separation_J_per_m2": "The energy to part the interface into two relaxed slabs, with the film still strained.", "shortest_distance_across_A": "The shortest distance between an atom of the substrate and one of the film.", "interface_dipole_eV": "How far joining raises the film's levels against the substrate's, from where a common vacuum level puts them.", "standard_errors": "Rough allowances for tied endings, a field in a slab, charge in r²SCAN's bands or a semimetal's gap on the k-mesh. They aren't statistical, and leave out the method's own error."}, "search": ["the learned potential PET-MAD, with D3's dispersion, relaxed 32 placings of 2 pairs of endings, and has a work of separation of 0.98 J/m² for this one", "In₄Se₃ ends, before relaxing and in one cell of its face, in InSe, In at 1.7 Å, Se at 2.6 Å", "YGe ends, before relaxing and in one cell of its face, in Y, Ge at 0.6 Å, Ge at 2.4 Å, Y at 3.0 Å"], "other_endings": ["in the same DFT with YGe ending in Ge, Y at 0.6 Å, Y at 3.0 Å, which ranks 0.36 J/m² behind: electron barrier 0.41 eV, hole barrier 0.22 eV, dipole −0.25 eV and work of separation 0.54 J/m², with a bare work function of 4.39 eV for YGe and Y–Se nearest across (its joined cell's furthest atom, of In, moved 0.43 Å)"], "bonding": "shortest distance across 2.92 Å (Y–Se, the film's atom first); contacts within 1.17 times their covalent radii and 0.7 Å of both atoms' shortest: Y–Se 4.0 per nm² at 2.92 Å, Ge–In 2.0 per nm² at 2.96 Å, Y–In 4.0 per nm² at 3.26 Å", "structure": {"cell_A": [[4.085, 0.0, 0.0], [0.0, 12.372, 0.0], [0.0, 0.0, 56.0]], "symbols": "In Se In Se In In Se Se In In Se In Se In In Se In Se In In Se Se In In Se In Se In In Se In Se In In Se Se In In Se In Se In Y Ge Ge Y Y Ge Ge Y Y Ge Ge Y Y Ge Ge Y Y Ge Ge Y Y Ge Ge Y Y Ge Ge Y Y Ge Ge Y Y Ge Ge Y", "substrate_atoms": 42, "positions_from_the_learned_potential_A": [[4.08, 11.02, 7.9], [4.08, 8.15, 7.54], [2.04, 7.89, 9.17], [2.04, 10.44, 10.21], [2.05, 6.51, 11.58], [4.08, 10.43, 12.04], [2.05, 1.74, 12.06], [0.01, 7.88, 12.82], [2.04, 4.15, 13.11], [0.01, 0.52, 13.36], [0.0, 4.32, 14.86], [2.04, 7.49, 15.22], [2.04, 10.44, 15.23], [0.0, 1.78, 15.83], [0.0, 10.59, 16.9], [2.04, 1.93, 17.5], [2.04, 4.88, 17.51], [0.0, 8.05, 17.86], [0.0, 12.06, 19.25], [2.04, 8.18, 19.62], [0.0, 4.46, 19.89], [2.04, 10.65, 20.56], [0.0, 1.99, 20.83], [2.04, 5.87, 21.2], [2.04, 1.87, 22.59], [0.0, 11.07, 22.94], [0.0, 8.11, 22.95], [2.04, 4.41, 23.55], [2.04, 7.97, 24.62], [0.0, 4.26, 25.22], [0.0, 1.3, 25.23], [2.04, 10.51, 25.58], [2.04, 6.72, 27.12], [4.08, 10.31, 27.31], [2.04, 1.82, 27.63], [4.08, 7.96, 28.44], [2.02, 4.35, 28.61], [4.08, 0.35, 28.71], [4.07, 4.31, 30.47], [4.06, 1.71, 31.09], [2.02, 1.59, 32.77], [4.05, 6.23, 32.69], [4.03, 7.84, 48.46], [1.99, 5.77, 48.03], [4.04, 5.77, 46.14], [2.0, 7.83, 45.57], [4.04, 5.77, 43.18], [2.0, 3.71, 42.6], [4.04, 7.83, 40.79], [2.0, 5.77, 40.21], [4.05, 3.73, 37.85], [2.0, 5.78, 37.26], [4.04, 5.73, 35.53], [2.0, 7.79, 34.74], [4.03, 3.71, 48.46], [1.99, 1.65, 48.03], [4.04, 1.65, 46.14], [2.0, 3.71, 45.57], [4.04, 1.65, 43.18], [2.0, 11.96, 42.6], [4.04, 3.71, 40.79], [2.0, 1.65, 40.21], [4.05, 11.93, 37.83], [2.0, 1.65, 37.26], [4.05, 1.68, 35.6], [2.0, 3.73, 34.74], [4.03, 11.96, 48.46], [1.99, 9.9, 48.03], [4.04, 9.9, 46.14], [2.0, 11.96, 45.57], [4.04, 9.9, 43.18], [2.0, 7.83, 42.6], [4.04, 11.96, 40.79], [2.0, 9.9, 40.21], [4.04, 7.85, 37.79], [2.0, 9.89, 37.18], [4.04, 9.89, 35.34], [2.0, 12.0, 34.85]], "relaxed_positions_A": [[4.08, 11.02, 7.9], [4.08, 8.15, 7.54], [2.04, 7.89, 9.17], [2.04, 10.44, 10.21], [2.05, 6.51, 11.58], [4.08, 10.43, 12.04], [2.05, 1.74, 12.06], [0.01, 7.88, 12.82], [2.04, 4.15, 13.11], [0.01, 0.52, 13.36], [0.0, 4.32, 14.86], [2.04, 7.49, 15.22], [2.04, 10.44, 15.23], [0.0, 1.78, 15.83], [0.0, 10.59, 16.9], [2.04, 1.93, 17.5], [2.04, 4.88, 17.51], [0.0, 8.05, 17.86], [0.0, 12.06, 19.25], [2.04, 8.18, 19.62], [0.0, 4.46, 19.89], [2.04, 10.65, 20.56], [0.0, 1.99, 20.83], [2.04, 5.87, 21.2], [2.04, 1.87, 22.59], [0.0, 11.07, 22.94], [0.0, 8.11, 22.95], [2.04, 4.41, 23.55], [2.04, 7.97, 24.62], [0.0, 4.26, 25.22], [0.0, 1.3, 25.23], [2.04, 10.51, 25.58], [2.04, 6.77, 27.15], [4.08, 10.36, 27.31], [2.04, 1.93, 27.6], [4.08, 8.02, 28.46], [2.03, 4.42, 28.7], [4.08, 0.44, 28.66], [4.07, 4.37, 30.52], [4.07, 1.73, 31.08], [2.02, 1.57, 32.73], [4.05, 6.48, 32.53], [4.04, 7.78, 48.45], [2.0, 5.72, 48.01], [4.05, 5.71, 46.13], [2.01, 7.78, 45.56], [4.05, 5.71, 43.17], [2.01, 3.65, 42.59], [4.05, 7.77, 40.77], [2.01, 5.71, 40.2], [4.05, 3.69, 37.85], [2.01, 5.72, 37.26], [4.05, 5.64, 35.37], [2.01, 7.73, 34.74], [4.04, 3.65, 48.45], [2.0, 1.59, 48.01], [4.05, 1.59, 46.13], [2.01, 3.65, 45.56], [4.05, 1.59, 43.17], [2.01, 11.9, 42.59], [4.05, 3.65, 40.77], [2.01, 1.59, 40.2], [4.05, 11.85, 37.85], [2.01, 1.59, 37.27], [4.05, 1.59, 35.58], [2.01, 3.62, 34.82], [4.04, 11.9, 48.45], [2.0, 9.84, 48.01], [4.05, 9.84, 46.13], [2.01, 11.9, 45.56], [4.05, 9.84, 43.17], [2.01, 7.77, 42.59], [4.05, 11.9, 40.77], [2.01, 9.84, 40.2], [4.05, 7.77, 37.77], [2.01, 9.83, 37.22], [4.05, 9.84, 35.31], [2.01, 11.95, 34.86]], "largest_force_eV_per_A": 0.075}, "notes_on_the_results": {"warnings": ["The Fermi level has reached r²SCAN's own conduction band, whose carriers hold it back, so the barriers are less sure. The edges are read just behind the relaxed atoms.", "A negative barrier's size isn't reliable, since the edges were corrected after the charge had settled, and the k-mesh misses the band's extremum. It means that there is little or no barrier, and that the other is about the gap.", "The joined cell has rearranged, moving an atom of In in In₄Se₃ by 2.6 Å, and another search could end elsewhere.", "The crystals have begun to react or mix, and the values include that. These atoms have lost at least half of their shortest bonds to their own crystal, and are bonded to the other: 1 In of In₄Se₃ (from Se to Ge)."]}, "run_times": ["structure search with the learned potential PET-MAD and D3 (78 atoms): 151 s on 16 vCPUs (Intel Xeon).", "r²SCAN+rVV10 potentials and edges of a bulk crystal in our DFT code (28 atoms): 11 s on 16 vCPUs (AMD EPYC).", "HSE06 band edges of a bulk crystal in our DFT code (28 atoms): 13 s on 60 vCPUs (AMD EPYC).", "r²SCAN+rVV10 relaxation of a slab in our DFT code, 4 runs (36 to 78 atoms): 32 to 340 s each on 16 vCPUs (AMD EPYC, Intel Xeon).", "r²SCAN+rVV10 single point of a slab in our DFT code, 4 runs (36 to 78 atoms): 35 to 410 s each on 16 vCPUs (AMD EPYC, Intel Xeon).", "r²SCAN+rVV10 relaxation of a slab in our DFT code (36 atoms): 164 s on 16 vCPUs (Intel Xeon).", "r²SCAN+rVV10 single point of a slab in our DFT code (36 atoms): 74 s on 16 vCPUs (AMD EPYC)."]}